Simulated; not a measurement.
{"formula": "Ru2PdGa3", "space_group": "Cmmm", "property": "orbital make-up of the electronic states", "method": {"name": "r²SCAN, with Löwdin's projections of the states", "program": "our DFT code", "known_error": "In our tests on 61 crystals, our DFT code and VASP agreed within 0.05 eV on a centre and 1 point on a share nine times in ten, but another choice of orbitals often changes a share by 10 to 60% of itself, and typically moves a centre by 0.1 eV, or by 0.3 for an early metal's d and 0.7 for a metal's p."}, "notes": ["Our DFT code projects the states on free atoms' orbitals, made orthogonal by Löwdin's method, and our own script averages over energy, so counts and shares are approximate.", "A shell's centre is the mean energy of the middle 80% of its filled states, over all its element's atoms, and its marks are the means around their 10% and 90% points. Its count includes its share of the bonds, so a formally empty shell has one too.", "Energies are from the Fermi level, and states are counted down to −12 eV, or −17 for Ga 4s and Ga 4p. A shell may have gaps between its marks, so its centre is a mean and needn't be a level. Weight in a distant band can pull a mark far out, and the centre too.", "Densities of states are of both spins, and are converged to about 5%, except beside narrow peaks and in dips. Those at the Fermi level are averaged over about 0.1 eV, so beside a steep edge they take in its tail.", "The rest of the states lies in shells that aren't named, such as most elements' outer s, or in no orbital, as between the atoms. Most metals' empty p shells aren't projected on, so their neighbours' counts and shares take in part of that weight."], "caution": "The crystal's structure or ground state is in some doubt; see the notes after the results.", "structure": {"cell": {"a": 4.194, "b": 12.764, "c": 3.074}, "sites": [["Ru", "4i", 0, 0.3399, 0], ["Pd", "2a", 0, 0, 0], ["Ga", "2c", 0.5, 0, 0.5], ["Ga", "4j", 0, 0.1742, 0.5]], "relaxed_in": "r²SCAN", "starting_structure": "a guess, made by putting other elements into another crystal's structure, and relaxing or resizing it with learned potentials"}, "values": {"filled_shells": {"Ru 4d": {"electrons_per_atom": 7.5, "centre_eV": -2.25, "lower_mark_eV": -5.2, "upper_mark_eV": -0.7}, "Pd 4d": {"electrons_per_atom": 9.3, "centre_eV": -3.7, "lower_mark_eV": -5.8, "upper_mark_eV": -1.7}, "Ga 4s": {"electrons_per_atom": 1.0, "centre_eV": -7.7, "lower_mark_eV": -9.9, "upper_mark_eV": -4.1}, "Ga 4p": {"electrons_per_atom": 2.0, "centre_eV": -4.28, "lower_mark_eV": -8.3, "upper_mark_eV": -1.4}}, "states_at_the_fermi_level_per_eV_per_atom": 0.2, "mean_states_per_eV_per_atom_in_ranges_from_the_fermi_level": {"−1.5 to 0 eV": 0.78, "−0.3 to 0 eV": 0.24, "0 to 0.3 eV": 0.18, "0 to 1.5 eV": 0.32}, "shares_at_the_fermi_level_percent": {"Ru 4d": 61, "Ga 4p": 20, "Pd 4d": 7, "Ga 4s": 6, "the rest": 7}, "states_at_the_fermi_level_per_eV_per_atom_of_its_element": {"Ru 4d": 0.37, "Pd 4d": 0.085, "Ga 4s": 0.024, "Ga 4p": 0.081}}, "ground_state": {"method": "r²SCAN", "program": "our DFT code", "energy_above_hull_meV_per_atom": 0, "magnetic_order": "none"}, "notes_on_the_results": {"notes": ["Within 1.5 eV of the Fermi level the density of states, per eV and atom and averaged over about 0.1 eV, is highest (1.41) at −1.45 eV. Within 1.5 eV of the Fermi level it is lowest (0.16) at +0.35 eV.", "The remaining notes are on the crystal's structure and ground state.", "Learned potentials relaxed some other structures of this formula and put them higher, and DFT didn't calculate them, so one may still be lower."]}, "run_times": {"this_property": ["Our DFT code, r²SCAN single point with density of states (6 atoms, 972 k-points, 6,069-point k-mesh for the density of states): 20 s on 16 vCPUs (AMD EPYC)."]}}